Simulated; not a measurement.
{"series": "Zn clusters on bare NiAl(110)", "what_changes": "the number of atoms", "about": "These values are gathered from the members' own records, and the series may have further members that aren't given here. A pair of members is compared in the methods that have both. The methods disagree on it if two put it in opposite orders, each by more than any stated margin, and it's otherwise too close to tell if one is within that margin. Signs are counted likewise. A percentage is null where the mean size is within the margin. Agreement between methods doesn't show that they're right.", "quantities": [{"quantity": "heaped less flat, for the whole cluster (positive if flat is lower), in eV", "methods_and_checks": ["Slab DFT in our DFT code, on the lowest flat and heaped clusters that a search with learned potentials and DFT found. Each semilocal method relaxed those, and any hybrid's or VASP's values are single points. A positive binding is a gain. One that breaks or much stretches a bond of the slab counts as reacted, and is used only where no other was found, or where most clusters react. A cluster is heaped if an atom sits on top of others, or stands over 1.2 Å above one and clearly further from the slab, so an upright one counts. Any other is called flat, and can be tilted, puckered or even three-dimensional. Either may be a saddle. This method missed our own marks against measurements. In r²SCAN+rVV10, dimers' binding on metals had a median error of 47% (0.09 eV; always guessing the measured median gives 34%), too strong in 6 of 14, with the right sign in 10 of 11 changes over 0.1 eV. Lone atoms' binding, nearly all on metals, had a median error of 26% (0.53 eV; always guessing the measured median gives 15%), too strong in 21 of 26, with the right sign in 48 of 62 changes over 0.1 eV. Whether the flat cluster of six is the lower gave the observed wetting in 50 of 59 pairs, and wrongly said 'wets' in 9 and 'does not wet' in 0, while guessing that metals alone are wetted gets 50. No nitride, silica or passivated face was among these. The search can miss a form's lowest cluster, and the slab, its mesh or a sheet's cell can be too small. A search of twice the effort from another seed, on 25 random pairs whose surface mostly stays intact, ended over 0.1 eV lower for 8 of 129 structures and as much higher for 1 (by at most 1.2 eV, or 11% of that one's binding against free atoms). It found 6 forms that the first hadn't, and missed 3. With a denser mesh (and a metal one layer thicker) or a wider sheet, the binding per atom of 12 clusters of four against free atoms moved by at most 0.09 eV (2%). Heaped less flat moved by at most 0.11 eV (10% of its mean size), but for one case whose new search missed the lowest heap, by 2.0 eV."], "members": [{"member": "2 atoms", "r²SCAN+rVV10": 0.86, "RPBE": 0.37}, {"member": "3 atoms", "r²SCAN+rVV10": 0.4, "RPBE": 0.15}, {"member": "4 atoms", "note": "Its own record lists doubts.", "r²SCAN+rVV10": 0.58, "RPBE": 0.28}, {"member": "5 atoms", "note": "Its flat form's atoms differ in height by 1.0 Å, so that form isn't a level layer. Its own record lists doubts.", "r²SCAN+rVV10": 0.79, "RPBE": 0.57}, {"member": "6 atoms", "note": "Its own record lists doubts.", "r²SCAN+rVV10": -0.13, "RPBE": -0.06}], "agreement": {"margin": 0.05, "RPBE against r²SCAN+rVV10": {"on_each_member's_sign": {"agree": 5, "disagree": 0}, "on_each_pair's_order": {"agree": 9, "disagree": 1}, "mean_difference": -0.238, "mean_absolute_difference_as_percent_of_the_mean_size": 48.2, "mean_absolute_difference_in_changes_between_members_as_percent_of_their_mean_size": 50.6}}}, {"quantity": "binding of the last atom, against a lone adatom, in eV", "methods_and_checks": ["Slab DFT in our DFT code, on the lowest flat and heaped clusters that a search with learned potentials and DFT found. Each semilocal method relaxed those, and any hybrid's or VASP's values are single points. A positive binding is a gain. One that breaks or much stretches a bond of the slab counts as reacted, and is used only where no other was found, or where most clusters react. A cluster is heaped if an atom sits on top of others, or stands over 1.2 Å above one and clearly further from the slab, so an upright one counts. Any other is called flat, and can be tilted, puckered or even three-dimensional. Either may be a saddle. This method missed our own marks against measurements. In r²SCAN+rVV10, dimers' binding on metals had a median error of 47% (0.09 eV; always guessing the measured median gives 34%), too strong in 6 of 14, with the right sign in 10 of 11 changes over 0.1 eV. Lone atoms' binding, nearly all on metals, had a median error of 26% (0.53 eV; always guessing the measured median gives 15%), too strong in 21 of 26, with the right sign in 48 of 62 changes over 0.1 eV. Whether the flat cluster of six is the lower gave the observed wetting in 50 of 59 pairs, and wrongly said 'wets' in 9 and 'does not wet' in 0, while guessing that metals alone are wetted gets 50. No nitride, silica or passivated face was among these. The search can miss a form's lowest cluster, and the slab, its mesh or a sheet's cell can be too small. A search of twice the effort from another seed, on 25 random pairs whose surface mostly stays intact, ended over 0.1 eV lower for 8 of 129 structures and as much higher for 1 (by at most 1.2 eV, or 11% of that one's binding against free atoms). It found 6 forms that the first hadn't, and missed 3. With a denser mesh (and a metal one layer thicker) or a wider sheet, the binding per atom of 12 clusters of four against free atoms moved by at most 0.09 eV (2%). Heaped less flat moved by at most 0.11 eV (10% of its mean size), but for one case whose new search missed the lowest heap, by 2.0 eV."], "members": [{"member": "2 atoms", "r²SCAN+rVV10": 0.04, "RPBE": 0.07}, {"member": "3 atoms", "r²SCAN+rVV10": 0.15, "RPBE": 0.14}, {"member": "4 atoms", "note": "Its own record lists doubts.", "r²SCAN+rVV10": 0.11, "RPBE": 0.06}, {"member": "5 atoms", "note": "Its flat form's atoms differ in height by 1.0 Å, so that form isn't a level layer. Its own record lists doubts.", "r²SCAN+rVV10": 0.42, "RPBE": 0.41}, {"member": "6 atoms", "note": "Its own record lists doubts.", "r²SCAN+rVV10": 0.22, "RPBE": 0.06}], "agreement": {"margin": 0.05, "RPBE against r²SCAN+rVV10": {"on_each_member's_sign": {"agree": 4, "disagree": 0, "too_close_to_tell": 1}, "on_each_pair's_order": {"agree": 5, "disagree": 1, "too_close_to_tell": 4}, "mean_difference": -0.04, "mean_absolute_difference_as_percent_of_the_mean_size": 27.7, "mean_absolute_difference_in_changes_between_members_as_percent_of_their_mean_size": 48.3}}}, {"quantity": "energy per atom over the bulk metal, in eV", "methods_and_checks": ["Slab DFT in our DFT code, on the lowest flat and heaped clusters that a search with learned potentials and DFT found. Each semilocal method relaxed those, and any hybrid's or VASP's values are single points. A positive binding is a gain. One that breaks or much stretches a bond of the slab counts as reacted, and is used only where no other was found, or where most clusters react. A cluster is heaped if an atom sits on top of others, or stands over 1.2 Å above one and clearly further from the slab, so an upright one counts. Any other is called flat, and can be tilted, puckered or even three-dimensional. Either may be a saddle. This method missed our own marks against measurements. In r²SCAN+rVV10, dimers' binding on metals had a median error of 47% (0.09 eV; always guessing the measured median gives 34%), too strong in 6 of 14, with the right sign in 10 of 11 changes over 0.1 eV. Lone atoms' binding, nearly all on metals, had a median error of 26% (0.53 eV; always guessing the measured median gives 15%), too strong in 21 of 26, with the right sign in 48 of 62 changes over 0.1 eV. Whether the flat cluster of six is the lower gave the observed wetting in 50 of 59 pairs, and wrongly said 'wets' in 9 and 'does not wet' in 0, while guessing that metals alone are wetted gets 50. No nitride, silica or passivated face was among these. The search can miss a form's lowest cluster, and the slab, its mesh or a sheet's cell can be too small. A search of twice the effort from another seed, on 25 random pairs whose surface mostly stays intact, ended over 0.1 eV lower for 8 of 129 structures and as much higher for 1 (by at most 1.2 eV, or 11% of that one's binding against free atoms). It found 6 forms that the first hadn't, and missed 3. With a denser mesh (and a metal one layer thicker) or a wider sheet, the binding per atom of 12 clusters of four against free atoms moved by at most 0.09 eV (2%). Heaped less flat moved by at most 0.11 eV (10% of its mean size), but for one case whose new search missed the lowest heap, by 2.0 eV."], "members": [{"member": "2 atoms", "r²SCAN+rVV10": 0.15, "RPBE": 0.04}, {"member": "3 atoms", "r²SCAN+rVV10": 0.1, "RPBE": 0.0}, {"member": "4 atoms", "note": "Its own record lists doubts.", "r²SCAN+rVV10": 0.09, "RPBE": 0.01}, {"member": "5 atoms", "note": "Its flat form's atoms differ in height by 1.0 Å, so that form isn't a level layer. Its own record lists doubts.", "r²SCAN+rVV10": 0.03, "RPBE": -0.06}, {"member": "6 atoms", "note": "Its own record lists doubts.", "r²SCAN+rVV10": 0.01, "RPBE": -0.05}], "agreement": {"margin": 0.04, "RPBE against r²SCAN+rVV10": {"on_each_member's_sign": {"agree": 0, "disagree": 0, "too_close_to_tell": 5}, "on_each_pair's_order": {"agree": 6, "disagree": 0, "too_close_to_tell": 4}, "mean_difference": -0.088, "mean_absolute_difference_as_percent_of_the_mean_size": 115.8, "mean_absolute_difference_in_changes_between_members_as_percent_of_their_mean_size": 34.3}}}]}